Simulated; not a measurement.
{"material": "P4/nmm CaHI(001) on Fm-3m KCl(100)", "family": "junctions of semiconductors and insulators", "design": {"substrate": "KCl", "film": "CaHI", "fit": 1}, "method": "One abrupt interface between two stoichiometric slabs in vacuum, at 0 K, with the film strained to the substrate. Indices are on the axes of each space group's standard setting. Each crystal was relaxed beforehand in r²SCAN+rVV10 in VASP. The learned potential PET-MAD ranked its faces and endings, and with D3 chose the arrangement, and but for magnetic metals and some other magnets set the film's thinning and inner displacements and each slab's far face, which DFT holds as they are. r²SCAN+rVV10 in our DFT code (PAW, 480 eV, dipole correction) relaxed up to 6 Å on each side of the interface, and the same atoms of each slab alone, for up to three pairs of endings. The values are those of the pair with the highest work of separation less the cost of its two cuts, which is the potential's less what the bare slabs gain in DFT. Band edges are those of the unstrained bulk crystals in HSE06, plus any spin–orbit shift from r²SCAN in VASP, lined up by the atoms' potentials in each slab's middle, and followed to the interface along any field there.", "check_against_measurements": {"summary": "The valence offsets were compared with published measurements on 103 pairs, whatever face was measured, and the conduction offsets on 40, many of them derived from measured gaps. They were 0.91 and 0.93 eV off (root mean square). Half of the valence offsets were within 0.38 eV, but 19 missed by over 1 eV, and the worst by 3.9 eV. Sorted afterwards, those with a face that is said to be made neutral by a partly filled plane, or with a warning of a field, did no better than predicting no change, and those with a gap of over 6 eV were about 1.2 eV off. The work and the dipole are unchecked. About a fifth of the library was added after this comparison: most of its magnets, ordered alloys and semimetals, every crystal of over 24 atoms, and those with Pr, Nd or a noble gas.", "properties": {"valence offset": {"bar": "missed, with a mean error in a change of 0.92 eV, against a bar of 0.35 and 1.76 for predicting no change", "least_change_taken_as_resolved": "0.95 eV"}, "conduction offset": {"bar": "missed, with a mean error in a change of 0.70 eV, against a bar of 0.35 and 1.42 for predicting no change", "least_change_taken_as_resolved": "0.95 eV"}}}, "known_limit": "Our DFT code often warns that a k-mesh, which is shifted off Γ, lacks the crystal's symmetry. For 107 bulk crystals with that warning, the HSE06 gaps were within 0.1 eV of VASP's. Its effect on the slabs is untested.", "warnings": ["Nothing tests how far the two crystals would react in time, or whether this interface could be grown. Other faces, endings or oxygen contents can give very different values."], "substrate": {"formula": "KCl", "space_group": "Fm-3m", "lattice_lengths_A": [6.24, 6.24, 6.24], "face": "(100)", "cells_in_the_ending": 1, "outer_planes_before_relaxing": "KCl, KCl at 3.1 Å", "on_the_relaxed_bare_face": "each element's outermost atom lies at a depth of 0.0 Å for Cl and 0.0 Å for K", "hse06_gap_eV": 6.59, "r2scan_rvv10_gap_without_spin_orbit_coupling_eV": 5.81, "spin_orbit_coupling_included": false, "bare_ionisation_energy_eV": 7.11, "bare_electron_affinity_eV": 0.51}, "film": {"formula": "CaHI", "space_group": "P4/nmm", "lattice_lengths_A": [4.012, 4.012, 8.758], "face": "(001)", "cells_in_the_ending": 1, "outer_planes_before_relaxing": "I, Ca at 1.6 Å, H₂ at 2.8 Å", "on_the_relaxed_bare_face": "each element's outermost atom lies at a depth of 0.0 Å for I, 1.6 Å for Ca and 2.9 Å for H", "note": "The lattice lengths are the unstrained crystal's, and the bare levels the strained film's.", "hse06_gap_eV": 3.91, "r2scan_rvv10_gap_without_spin_orbit_coupling_eV": 3.6, "spin_orbit_coupling_included": true, "bare_ionisation_energy_eV": 6.62, "bare_electron_affinity_eV": 2.7}, "fit": "5 cells of CaHI(001) on 4 of KCl(100), with [2-10] along [011], in 77.9 Å² and 138 atoms; the film is strained by −1.6% and −1.6% in the plane and +2.9% along its normal", "values": {"valence_offset_eV": 0.7, "conduction_offset_eV": -1.98, "work_of_separation_J_per_m2": 0.16, "shortest_distance_across_A": 3.65, "interface_dipole_eV": 0.21, "alignment": "straddling (type I), with the lower conduction edge in CaHI and the higher valence edge in CaHI"}, "standard_errors": {}, "definitions": {"valence_offset_eV": "The film's valence edge less the substrate's.", "conduction_offset_eV": "The film's conduction edge less the substrate's.", "work_of_separation_J_per_m2": "The energy to part the interface into two relaxed slabs, with the film still strained.", "shortest_distance_across_A": "The shortest distance between an atom of the substrate and one of the film.", "interface_dipole_eV": "How far joining raises the film's levels against the substrate's, from where a common vacuum level puts them."}, "search": ["the learned potential PET-MAD, with D3's dispersion, relaxed 32 placings, and has a work of separation of 0.17 J/m² for this one", "KCl ends, before relaxing and in one cell of its face, in KCl, KCl at 3.1 Å", "CaHI ends, before relaxing and in one cell of its face, in I, Ca at 1.6 Å, H₂ at 2.8 Å"], "other_endings": [], "bonding": "shortest distance across 3.65 Å (I–K, the film's atom first); contacts within 1.17 times their covalent radii and 0.7 Å of both atoms' shortest: I–K 2.6 per nm² at 3.65–3.91 Å", "structure": {"cell_A": [[8.825, 0.0, 0.0], [0.0, 8.825, 0.0], [0.0, 0.0, 56.0]], "symbols": "K Cl K Cl K Cl K Cl K Cl K Cl K Cl K Cl K Cl K Cl K Cl K Cl K Cl K Cl K Cl K Cl K Cl K Cl K Cl K Cl K Cl K Cl K Cl K Cl I Ca H H Ca I I Ca H H Ca I I Ca H H Ca I I Ca H H Ca I I Ca H H Ca I I Ca H H Ca I I Ca H H Ca I I Ca H H Ca I I Ca H H Ca I I Ca H H Ca I I Ca H H Ca I I Ca H H Ca I I Ca H H Ca I I Ca H H Ca I I Ca H H Ca I", "substrate_atoms": 48, "positions_from_the_learned_potential_A": [[2.21, 2.21, 6.62], [8.82, 0.0, 6.59], [0.01, 0.01, 9.71], [2.21, 2.21, 9.71], [2.21, 2.21, 12.83], [0.0, 0.0, 12.83], [0.0, 0.0, 15.95], [2.21, 2.21, 15.95], [2.21, 2.21, 19.09], [8.82, 0.01, 19.07], [0.01, 8.82, 22.2], [2.23, 2.19, 22.16], [2.21, 6.62, 6.62], [8.82, 4.41, 6.59], [0.01, 4.42, 9.71], [2.21, 6.62, 9.71], [2.21, 6.62, 12.83], [0.0, 4.41, 12.83], [0.0, 4.41, 15.95], [2.21, 6.62, 15.95], [2.2, 6.63, 19.09], [8.82, 4.42, 19.06], [8.83, 4.42, 22.19], [2.2, 6.6, 22.18], [6.62, 2.21, 6.62], [4.41, 0.0, 6.59], [4.42, 0.01, 9.71], [6.62, 2.21, 9.71], [6.62, 2.21, 12.83], [4.41, 0.0, 12.83], [4.41, 0.0, 15.95], [6.62, 2.21, 15.95], [6.61, 2.22, 19.08], [4.41, 0.01, 19.07], [4.42, 0.0, 22.21], [6.64, 2.23, 22.13], [6.62, 6.62, 6.62], [4.41, 4.41, 6.59], [4.42, 4.42, 9.71], [6.62, 6.62, 9.71], [6.62, 6.62, 12.83], [4.41, 4.41, 12.83], [4.41, 4.41, 15.95], [6.62, 6.62, 15.95], [6.62, 6.63, 19.07], [4.4, 4.43, 19.03], [4.42, 4.41, 22.11], [6.6, 6.63, 22.14], [8.77, 0.35, 49.41], [2.6, 8.3, 47.79], [1.71, 1.24, 46.55], [0.83, 7.41, 46.55], [8.77, 0.35, 45.31], [2.59, 8.3, 43.7], [8.77, 0.35, 40.41], [2.59, 8.3, 38.79], [1.71, 1.24, 37.55], [0.83, 7.41, 37.55], [8.77, 0.35, 36.3], [2.59, 8.3, 34.69], [8.77, 0.35, 31.4], [2.59, 8.3, 29.81], [1.7, 1.24, 28.58], [0.83, 7.42, 28.58], [8.77, 0.36, 27.36], [2.59, 8.31, 25.73], [1.71, 5.65, 49.41], [4.36, 4.77, 47.79], [3.48, 6.53, 46.55], [2.59, 3.88, 46.55], [1.71, 5.65, 45.31], [4.36, 4.77, 43.7], [1.71, 5.65, 40.41], [4.36, 4.77, 38.79], [3.47, 6.53, 37.55], [2.59, 3.88, 37.55], [1.71, 5.65, 36.3], [4.36, 4.77, 34.69], [1.71, 5.65, 31.4], [4.36, 4.77, 29.82], [3.47, 6.53, 28.57], [2.59, 3.89, 28.57], [1.7, 5.66, 27.34], [4.36, 4.77, 25.73], [5.24, 7.41, 49.41], [7.89, 6.53, 47.79], [7.01, 8.3, 46.55], [6.12, 5.65, 46.55], [5.24, 7.41, 45.31], [7.89, 6.53, 43.7], [5.24, 7.41, 40.41], [7.89, 6.53, 38.79], [7.0, 8.3, 37.55], [6.12, 5.65, 37.55], [5.24, 7.41, 36.3], [7.89, 6.53, 34.69], [5.24, 7.41, 31.4], [7.89, 6.53, 29.81], [7.0, 8.29, 28.58], [6.12, 5.64, 28.57], [5.24, 7.42, 27.35], [7.91, 6.54, 25.73], [7.01, 3.88, 49.41], [0.83, 3.0, 47.79], [8.77, 4.77, 46.55], [7.89, 2.12, 46.55], [7.01, 3.88, 45.31], [0.83, 3.0, 43.7], [7.01, 3.88, 40.41], [0.83, 3.0, 38.79], [8.77, 4.77, 37.55], [7.89, 2.12, 37.55], [7.01, 3.88, 36.3], [0.83, 3.0, 34.69], [7.01, 3.88, 31.4], [0.82, 3.01, 29.81], [8.76, 4.77, 28.58], [7.88, 2.12, 28.58], [7.01, 3.89, 27.34], [0.81, 3.0, 25.74], [3.48, 2.12, 49.41], [6.13, 1.24, 47.79], [5.24, 3.0, 46.55], [4.36, 0.35, 46.55], [3.48, 2.12, 45.31], [6.12, 1.24, 43.7], [3.48, 2.12, 40.41], [6.12, 1.24, 38.79], [5.24, 3.0, 37.55], [4.36, 0.35, 37.55], [3.48, 2.12, 36.3], [6.12, 1.24, 34.69], [3.48, 2.12, 31.4], [6.12, 1.24, 29.81], [5.23, 3.01, 28.57], [4.35, 0.35, 28.59], [3.47, 2.12, 27.35], [6.12, 1.22, 25.75]], "relaxed_positions_A": [[2.21, 2.21, 6.62], [8.82, 0.0, 6.59], [0.01, 0.01, 9.71], [2.21, 2.21, 9.71], [2.21, 2.21, 12.83], [0.0, 0.0, 12.83], [0.0, 0.0, 15.95], [2.21, 2.21, 15.95], [2.2, 2.21, 19.08], [8.83, 0.01, 19.09], [0.0, 8.82, 22.19], [2.23, 2.19, 22.2], [2.21, 6.62, 6.62], [8.82, 4.41, 6.59], [0.01, 4.42, 9.71], [2.21, 6.62, 9.71], [2.21, 6.62, 12.83], [0.0, 4.41, 12.83], [0.0, 4.41, 15.95], [2.21, 6.62, 15.95], [2.2, 6.63, 19.08], [8.83, 4.42, 19.08], [8.83, 4.42, 22.18], [2.2, 6.6, 22.21], [6.62, 2.21, 6.62], [4.41, 0.0, 6.59], [4.42, 0.01, 9.71], [6.62, 2.21, 9.71], [6.62, 2.21, 12.83], [4.41, 0.0, 12.83], [4.41, 0.0, 15.95], [6.62, 2.21, 15.95], [6.62, 2.21, 19.06], [4.41, 0.01, 19.09], [4.42, 0.0, 22.19], [6.64, 2.23, 22.15], [6.62, 6.62, 6.62], [4.41, 4.41, 6.59], [4.42, 4.42, 9.71], [6.62, 6.62, 9.71], [6.62, 6.62, 12.83], [4.41, 4.41, 12.83], [4.41, 4.41, 15.95], [6.62, 6.62, 15.95], [6.62, 6.63, 19.06], [4.41, 4.42, 19.05], [4.41, 4.41, 22.1], [6.59, 6.63, 22.17], [8.77, 0.36, 49.42], [2.59, 8.3, 47.8], [1.71, 1.24, 46.56], [0.83, 7.41, 46.56], [8.77, 0.36, 45.32], [2.59, 8.3, 43.71], [8.77, 0.36, 40.42], [2.59, 8.3, 38.81], [1.71, 1.24, 37.56], [0.83, 7.41, 37.56], [8.77, 0.36, 36.31], [2.59, 8.3, 34.7], [8.77, 0.36, 31.41], [2.59, 8.3, 29.81], [1.71, 1.24, 28.58], [0.83, 7.42, 28.58], [8.77, 0.36, 27.36], [2.59, 8.31, 25.73], [1.71, 5.65, 49.42], [4.36, 4.77, 47.8], [3.47, 6.53, 46.56], [2.59, 3.88, 46.56], [1.71, 5.65, 45.32], [4.36, 4.77, 43.71], [1.71, 5.65, 40.42], [4.36, 4.77, 38.81], [3.47, 6.53, 37.56], [2.59, 3.88, 37.56], [1.71, 5.65, 36.31], [4.36, 4.77, 34.7], [1.71, 5.65, 31.41], [4.35, 4.77, 29.81], [3.47, 6.53, 28.57], [2.59, 3.89, 28.57], [1.71, 5.65, 27.33], [4.36, 4.77, 25.73], [5.24, 7.42, 49.42], [7.89, 6.53, 47.8], [7.0, 8.3, 46.56], [6.12, 5.65, 46.56], [5.24, 7.42, 45.32], [7.89, 6.53, 43.71], [5.24, 7.42, 40.42], [7.89, 6.53, 38.81], [7.0, 8.3, 37.56], [6.12, 5.65, 37.56], [5.24, 7.42, 36.31], [7.89, 6.53, 34.7], [5.24, 7.42, 31.41], [7.89, 6.53, 29.8], [7.0, 8.29, 28.58], [6.12, 5.65, 28.57], [5.24, 7.42, 27.34], [7.9, 6.54, 25.75], [7.01, 3.89, 49.42], [0.83, 3.0, 47.8], [8.77, 4.77, 46.56], [7.89, 2.12, 46.56], [7.0, 3.89, 45.32], [0.82, 3.0, 43.71], [7.0, 3.89, 40.42], [0.83, 3.0, 38.81], [8.77, 4.77, 37.56], [7.89, 2.12, 37.56], [7.0, 3.89, 36.31], [0.82, 3.0, 34.7], [7.0, 3.89, 31.41], [0.82, 3.01, 29.81], [8.77, 4.77, 28.58], [7.88, 2.12, 28.58], [7.01, 3.89, 27.34], [0.81, 3.0, 25.74], [3.48, 2.12, 49.42], [6.12, 1.24, 47.8], [5.24, 3.0, 46.56], [4.36, 0.35, 46.56], [3.47, 2.12, 45.32], [6.12, 1.24, 43.71], [3.47, 2.12, 40.42], [6.12, 1.24, 38.81], [5.24, 3.0, 37.56], [4.36, 0.35, 37.56], [3.47, 2.12, 36.31], [6.12, 1.24, 34.7], [3.47, 2.12, 31.41], [6.12, 1.24, 29.8], [5.23, 3.01, 28.57], [4.35, 0.35, 28.58], [3.47, 2.12, 27.34], [6.12, 1.22, 25.76]], "largest_force_eV_per_A": 0.026}, "run_times": ["structure search with the learned potential PET-MAD and D3 (138 atoms): 122 s on 16 vCPUs (Intel Xeon).", "r²SCAN+rVV10 potentials and edges of a bulk crystal in our DFT code, 2 runs (2 to 6 atoms): 4 to 8 s each on 16 vCPUs (AMD EPYC).", "HSE06 band edges of a bulk crystal in our DFT code, 2 runs (2 to 6 atoms): 7 to 10 s each on 16 vCPUs (AMD EPYC).", "r²SCAN+rVV10 relaxation of a slab in our DFT code, 3 runs (48 to 138 atoms): 36 to 181 s each on 16 vCPUs (Intel Xeon).", "r²SCAN+rVV10 single point of a slab in our DFT code, 3 runs (48 to 138 atoms): 33 to 217 s each on 16 vCPUs (AMD EPYC)."]}